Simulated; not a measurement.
{"formula": "CmZnAl3", "space_group": "I4mm", "property": "Bader charges", "method": {"name": "r²SCAN, with Bader's analysis of the density", "program": "our DFT code", "known_error": "In our tests on over 100 crystals, our DFT code's and VASP's mean charges of an element differed by 0.01 e in the median, and by about 0.3 e at most, in perchlorates, where our DFT code's match a calculation with all the electrons."}, "notes": ["Sites are numbered by element in the order of the structure's list, and are given only where an element's atoms differ by 0.05 e or more.", "A Bader charge is not an oxidation state: in a salt it's usually smaller, and in an alloy it also counts how the atoms share the space.", "Our own script averages the atoms' charges, and gives any maximum of the density on a bond between two like atoms of a non-metal or metalloid to those atoms.", "Electrons between the atoms, as in an electride, count as an atom's unless the density has a maximum there.", "The values leave out spin–orbit coupling.", "The remaining notes are on the crystal's structure and ground state.", "Nearly all the compounds of Cm from which the hull is built are copies of like elements' compounds, so a missing competing phase is likelier than usual.", "r²SCAN can choose the wrong magnetic order in a metal."], "values": {"mean_charges_e": {"Cm": 1.26, "Zn": -1.94, "Al": 0.23}, "charges_of_unlike_sites_e": {"Al1": -0.32, "Al2": 0.5}, "mean_basin_volumes_Å3": {"Cm": 22.1, "Zn": 24.6, "Al": 16.3}}, "structure": {"cell": {"a": 4.168, "c": 10.996}, "sites": [["Cm", "2a", 0, 0, 0], ["Zn", "2a", 0, 0, 0.3872], ["Al", "2a", 0, 0, 0.6067], ["Al", "4b", 0, 0.5, 0.2541]], "relaxed_in": "r²SCAN", "starting_structure": "a guess, made by putting other elements into another crystal's structure, with its cell estimated from like compounds, by learned potentials and a fit to DFT's volumes"}, "ground_state": {"method": "r²SCAN", "program": "our DFT code", "energy_above_hull_meV_per_atom": 10, "magnetic_order": "antiferromagnetic"}, "run_times": {"this_property": ["Our DFT code, r²SCAN single point with Bader charges (10 atoms, 432 k-points, spin-polarised): 2.2 min on 4 vCPUs (Intel Xeon)."]}}